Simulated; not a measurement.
{"formula": "FrTiTe2", "space_group": "C2/c", "property": "band gap", "method": {"name": "HSE06, without phonons or spin–orbit coupling, but for the values that name the coupling", "program": "dft", "known_error": "In our tests on 44 magnetic insulators of 3d metals, HSE06 missed the measured gap, mostly an edge of absorption, by 0.7 eV on average, and was usually too wide."}, "notes": ["The least direct gap is taken within one spin.", "HSE06's band edges were sought on its k-mesh, at points where the ground state's bands lie at or near their edges, and where its own levels pointed to a narrower gap. So a place that symmetry doesn't fix is usually taken from those bands, and is only rough.", "HSE06 can hold up moments and open a false gap in a compound that is really a metal, as many with one d electron or a mixed valence are.", "That is with the moments along c, and is only an estimate, since a magnet's band edges may be other states in the two methods.", "Coordinates of k are in the reciprocal axes of the conventional cell.", "The remaining notes are on the crystal's structure and ground state.", "Nearly all the compounds of Fr from which the hull is built are copies of like elements' compounds, so a missing competing phase is likelier than usual.", "r²SCAN+rVV10 can choose the wrong magnetic order, or give one to a crystal that really has none."], "caution": "The crystal's structure or ground state is in some doubt; see the notes after the results.", "values": {"band_gap_eV": 1.87, "gap_type": "indirect", "valence_top_at": "near k = (0.23, 1, −0.45)", "conduction_bottom_at": "near k = (0.5, 0, 0)", "least_direct_gap_eV": 2.0, "least_direct_gap_at": "Γ", "band_gap_with_spin_orbit_eV": 1.87}, "structure": {"cell": {"a": 8.22, "b": 13.695, "c": 6.486, "beta": 113.11}, "sites": [["Fr", "4e", 0, 0.145, 0.25], ["Ti", "4e", 0, 0.5018, 0.25], ["Te", "8f", 0.199, 0.3908, 0.1023]], "relaxed_in": "r²SCAN+rVV10", "starting_structure": "a guess, made by putting other elements into another crystal's structure, with its cell estimated from like compounds, by learned potentials and a fit to DFT's volumes"}, "ground_state": {"method": "r²SCAN+rVV10", "program": "dft", "energy_above_hull_meV_per_atom": 0, "band_gap_eV": 0.88, "band_gap_with_spin_orbit_eV": 0.88, "magnetic_order": "ferromagnetic", "kind_of_order_is_decided_in_this_method": false}, "notes_on_the_results": {"notes": ["Both edges belong to the majority spin.", "Spin–orbit coupling doesn't change the gap in r²SCAN+rVV10 on this structure, and so is taken not to change HSE06's.", "The remaining notes are on the crystal's structure and ground state.", "The magnetic order is undecided, since the lowest states are too close to rank with confidence."]}, "run_times": {"this_property": ["HSE06 single point with band energies (8 atoms, 24 k-points, bands at 9 k-points, spin-polarised): 46 s on 32 vCPUs (Intel Xeon)."]}}